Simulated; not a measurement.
{"material": "amorphous Ge₃₀Si₁₆S₅₄", "family": "chalcogenide glasses", "design": {"Ge": 30, "As": 0, "Sb": 0, "Si": 16, "Ga": 0, "chalcogens": {"S": 100}}, "nominal_atomic_percent": {"Ge": 30, "Si": 16, "S": 54.0}, "method": "One small cell of this glass, which a learned potential quenched from the melt. r²SCAN-D3 in the DFT code relaxed the atoms without spin, in a cell whose volume the potential had set, and HSE06 was run on the result. A gap lies between a cell's highest filled and lowest empty levels at Γ. The gap without tail states leaves about four orbitals per hundred atoms out of each band. The formation energy is from the elements' crystals, with no correction. The quench is many orders of magnitude faster than any real melt's, and the glass has no hydrogen or pores, so a deposited film may be denser or lighter. This composition may crystallise or unmix when it is really melted. In tests r²SCAN-D3 lowered the potential's resting cells by 20 to 75 meV/atom, so the potential's structures are approximate.", "check_against_measurements": "None of these values has been checked against measurements.", "atoms_in_the_cell": {"Ge": 24, "S": 43, "Si": 12}, "shows_crystalline_order": false, "formation_energy_ev_per_atom": -0.345, "r2scan_gap_ev": 0.412, "r2scan_gap_without_tail_states_ev": 2.025, "hse06_gap_ev": 0.615, "hse06_gap_without_tail_states_ev": 2.476, "relaxation": {"converged": true, "steps": 16, "energy_change_ev": -1.646, "largest_force_left_ev_per_angstrom": 0.059}, "structure_from_the_learned_potential": {"cubic_cell_side_angstrom": 12.914, "positions_angstrom": {"Ge": [[2.915, 3.529, 5.943], [9.157, 11.037, 2.366], [7.074, 10.863, 3.812], [7.488, 11.541, 6.215], [3.542, 2.024, 3.039], [6.029, 6.612, 10.499], [5.423, 3.284, 5.864], [5.167, 2.76, 10.658], [11.338, 12.102, 5.445], [9.277, 4.149, 6.605], [11.009, 7.004, 5.749], [12.457, 4.078, 4.617], [12.429, 1.89, 5.857], [12.603, 3.249, 7.94], [12.247, 7.766, 1.448], [9.826, 10.377, 9.02], [7.852, 8.879, 11.664], [11.334, 10.364, 3.426], [0.262, 11.491, 7.016], [2.358, 12.786, 7.705], [6.003, 0.399, 9.69], [1.533, 4.95, 7.579], [5.847, 5.213, 7.504], [0.82, 4.13, 2.445]], "S": [[12.853, 10.198, 1.502], [8.271, 0.774, 9.136], [3.993, 11.67, 6.437], [0.328, 5.944, 5.748], [3.693, 6.571, 10.282], [0.987, 7.797, 9.616], [0.038, 1.674, 9.572], [9.238, 0.381, 2.775], [10.298, 4.886, 4.661], [7.901, 5.877, 6.732], [10.57, 4.144, 8.413], [7.57, 8.207, 0.991], [9.081, 5.458, 12.15], [11.049, 8.085, 3.54], [6.693, 10.058, 7.764], [10.706, 8.183, 8.716], [7.386, 11.183, 12.083], [7.867, 2.149, 0.035], [1.494, 3.784, 12.003], [1.396, 7.302, 2.434], [10.553, 12.802, 12.431], [12.286, 11.05, 9.156], [10.168, 9.371, 12.062], [2.578, 0.734, 11.692], [3.817, 8.162, 7.132], [10.795, 2.981, 1.182], [1.842, 1.413, 5.825], [6.587, 4.348, 9.561], [0.506, 9.258, 6.551], [8.756, 2.101, 5.791], [7.918, 4.917, 2.187], [4.36, 2.776, 0.98], [2.426, 10.322, 3.974], [5.634, 1.555, 7.408], [3.627, 10.182, 9.646], [3.548, 9.677, 1.048], [5.719, 9.023, 3.868], [1.312, 1.741, 1.963], [9.684, 10.815, 6.509], [3.297, 2.996, 9.157], [2.843, 4.27, 3.723], [5.602, 5.787, 12.654], [5.381, 12.119, 2.902]], "Si": [[7.506, 6.176, 0.521], [12.601, 9.021, 8.477], [9.607, 1.229, 0.879], [3.058, 8.182, 9.123], [2.474, 2.281, 0.238], [1.823, 2.329, 10.481], [4.304, 10.298, 2.948], [4.557, 10.111, 7.708], [1.794, 9.347, 2.224], [7.623, 0.892, 7.136], [8.948, 3.89, 0.649], [9.322, 11.113, 12.889]]}}, "structure_relaxed_by_dft": {"cubic_cell_side_angstrom": 12.914, "positions_angstrom": {"Ge": [[2.753, 3.212, 6.218], [9.092, 11.308, 2.226], [7.026, 11.01, 3.686], [7.623, 11.608, 6.069], [3.605, 1.997, 3.275], [6.149, 6.414, 10.41], [5.224, 2.79, 5.823], [5.113, 2.636, 10.629], [11.609, 12.1, 5.306], [9.256, 4.123, 6.664], [11.23, 7.034, 5.823], [12.352, 3.833, 4.572], [12.277, 1.679, 5.967], [12.459, 2.998, 8.073], [12.074, 7.889, 1.377], [9.992, 10.276, 9.043], [7.581, 9.403, 11.386], [11.26, 10.522, 3.256], [0.441, 11.143, 6.817], [2.477, 12.543, 7.646], [6.255, 0.112, 9.978], [1.391, 4.726, 7.75], [5.701, 4.837, 7.406], [0.931, 4.101, 2.54]], "S": [[12.787, 10.32, 1.385], [8.434, 0.51, 9.187], [4.125, 11.548, 6.283], [0.318, 5.662, 5.719], [3.814, 6.391, 10.206], [1.227, 7.941, 9.827], [12.721, 1.574, 9.814], [9.281, 0.586, 2.863], [10.243, 4.756, 4.691], [7.735, 5.715, 6.751], [10.502, 4.112, 8.487], [7.464, 8.673, 0.696], [9.219, 5.811, 12.176], [10.975, 8.282, 3.574], [6.918, 9.868, 7.368], [10.814, 8.02, 8.966], [7.128, 11.775, 12.112], [7.833, 2.615, 0.303], [1.556, 3.669, 12.131], [1.317, 7.406, 2.152], [10.475, 0.365, 12.48], [12.39, 10.972, 8.993], [10.022, 9.969, 11.706], [2.304, 0.492, 11.905], [3.889, 8.042, 7.041], [10.8, 3.355, 1.347], [1.68, 1.142, 5.79], [6.507, 4.088, 9.469], [0.403, 8.842, 6.554], [8.712, 2.052, 5.909], [8.04, 5.578, 2.271], [4.337, 2.528, 1.1], [2.392, 10.402, 3.906], [5.6, 1.344, 7.594], [4.121, 10.028, 9.559], [3.484, 9.865, 0.933], [5.729, 9.165, 3.769], [1.262, 1.69, 2.183], [9.846, 10.945, 6.182], [3.144, 2.619, 9.213], [2.802, 4.165, 4.047], [5.774, 5.732, 12.611], [5.407, 12.238, 2.698]], "Si": [[7.541, 6.578, 0.432], [12.695, 8.848, 8.603], [9.571, 1.631, 1.027], [3.287, 8.077, 9.107], [2.413, 2.105, 0.401], [1.675, 2.119, 10.663], [4.279, 10.438, 2.842], [4.769, 9.953, 7.498], [1.748, 9.45, 2.112], [7.633, 0.834, 7.277], [8.986, 4.362, 0.798], [9.171, 11.618, 12.719]]}}, "run_times": ["a learned potential's quench at 0.5 K/ps in LAMMPS, 4 melts to a run, 4 runs (400 atoms): 4,733 to 9,645 s each on 4 vCPUs (AMD EPYC, Intel Xeon).", "a learned potential's quench of 6 small cells in LAMMPS (80 atoms): 290 s on 4 vCPUs (AMD EPYC).", "r²SCAN-D3 relaxation, 6 runs (79 to 81 atoms): 54 to 207 s each on 16 vCPUs (AMD EPYC).", "r²SCAN-D3 single point, 6 runs (79 to 81 atoms): 11 to 12 s each on 16 vCPUs (AMD EPYC).", "HSE06 single point, 6 runs (79 to 81 atoms): 18 to 25 s each on 16 vCPUs (AMD EPYC)."]}